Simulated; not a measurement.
{"formula": "Mg2VIr3", "space_group": "Cmmm", "property": "plasma frequency and Fermi velocity", "method": {"name": "r²SCAN", "program": "The DFT code and BoltzTraP2 26.3.1", "known_error": "In our tests on 28 metals, its plasma frequencies missed the measured ones by 13% in the median and were mostly too high, most of all in the magnets Fe and FeSn, at 1.7 and 2.6 times the measured."}, "notes": ["BoltzTraP2 interpolated the bands from 1296 irreducible k-points. The sums over the Fermi surface are at 300 K, without spin–orbit coupling. The plasma frequency is Drude's, unscreened. All electrons are taken to have one mean free path λ, which isn't calculated. Correlations that make electrons heavier are left out."], "values": {"plasma_frequency_eV": 1.78, "rms_fermi_velocity_1e5_m_per_s": 2.71, "resistivity_times_mean_free_path_1e-16_ohm_m2": 56.9, "lowest_plasma_frequency_eV": 1.2, "highest_plasma_frequency_eV": 2.06, "resistivity_times_mean_free_path_along_best_axis_1e-16_ohm_m2": 43.2, "resistivity_times_mean_free_path_along_worst_axis_1e-16_ohm_m2": 80.9}, "structure": {"cell": {"a": 4.311, "b": 12.937, "c": 6.158}, "sites": [["Mg", "2a", 0, 0, 0], ["Mg", "2d", 0, 0, 0.5], ["Mg", "4i", 0, 0.3333, 0], ["V", "4j", 0, 0.3388, 0.5], ["Ir", "4l", 0, 0.5, 0.2595], ["Ir", "8n", 0, 0.1709, 0.2671]], "relaxed_in": "r²SCAN", "starting_structure": "a guess, made by putting other elements into another crystal's structure, and relaxing or resizing it with learned potentials"}, "ground_state": {"method": "r²SCAN", "program": "dft", "energy_above_hull_meV_per_atom": 0, "magnetic_order": "none"}, "notes_on_the_results": {"notes": ["The plasma frequency is 2.06 eV along a, 1.95 along b and 1.20 along c, with a root mean square of 1.78. On their own k-mesh, these sums have 0.24 states per eV and atom at the Fermi level.", "The resistivity times λ is 43.2 × 10⁻¹⁶ Ω m² along a, 58.1 along b and 80.9 along c, with a harmonic mean of 56.9."]}, "run_times": {"this_property": ["r²SCAN single point with band energies, 8 runs (12 atoms, 270 k-points): from 10 s (bands at 88 k-points) to 26 s (bands at 648 k-points) on 16 vCPUs (AMD EPYC), summing to 2.3 min.", "BoltzTraP2, band interpolation and Boltzmann transport, 4 runs (12 atoms): from 17 s (10 bands, 88 irreducible k-points) to 28 s (10 bands, 1,296 irreducible k-points) on 4 vCPUs (AMD EPYC), summing to 79 s.", "Together these used 42 vCPU-minutes."]}}